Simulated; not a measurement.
{"formula": "HfZr5Rh6", "space_group": "C2/m", "property": "orbital make-up of the electronic states", "method": {"name": "r²SCAN, with Löwdin's projections of the states", "program": "our DFT code", "known_error": "In our tests on 61 crystals, our DFT code and VASP agreed within 0.05 eV on a centre and 1 point on a share nine times in ten, but another choice of orbitals often changes a share by 10 to 60% of itself, and typically moves a centre by 0.1 eV, or by 0.3 for an early metal's d and 0.7 for a metal's p."}, "notes": ["Our DFT code projects the states on free atoms' orbitals, made orthogonal by Löwdin's method, and our own script averages over energy, so counts and shares are approximate.", "A shell's centre is the mean energy of the middle 80% of its filled states, over all its element's atoms, and its marks are the means around their 10% and 90% points. Its count includes its share of the bonds, so a formally empty shell has one too.", "Energies are from the Fermi level, and states are counted down to −12 eV, or −17 for Hf 5d and Zr 4d. A shell may have gaps between its marks, so its centre is a mean and needn't be a level. Weight in a distant band can pull a mark far out, and the centre too.", "Densities of states are of both spins, and are converged to about 5%, except beside narrow peaks and in dips. Those at the Fermi level are averaged over about 0.1 eV, so beside a steep edge they take in its tail.", "The rest of the states lies in shells that aren't named, such as most elements' outer s, or in no orbital, as between the atoms. Most metals' empty p shells aren't projected on, so their neighbours' counts and shares take in part of that weight.", "These states are calculated without spin–orbit coupling, which would split Hf 5d."], "structure": {"cell": {"a": 15.442, "b": 4.353, "c": 6.562, "beta": 102.26}, "sites": [["Hf", "2a", 0, 0, 0], ["Zr", "2c", 0, 0, 0.5], ["Zr", "4i", 0.3239, 0, 0.4118], ["Zr", "4i", 0.325, 0, 0.9127], ["Rh", "4i", 0.1435, 0, 0.3212], ["Rh", "4i", 0.1436, 0, 0.8224], ["Rh", "4i", 0.5001, 0, 0.2469]], "relaxed_in": "r²SCAN", "starting_structure": "a guess, made by putting other elements into another crystal's structure, and relaxing or resizing it with learned potentials"}, "values": {"filled_shells": {"Hf 5d": {"electrons_per_atom": 2.9, "centre_eV": -3.15, "lower_mark_eV": -4.7, "upper_mark_eV": -0.6}, "Zr 4d": {"electrons_per_atom": 2.9, "centre_eV": -2.59, "lower_mark_eV": -4.5, "upper_mark_eV": -0.4}, "Rh 4d": {"electrons_per_atom": 8.3, "centre_eV": -3.09, "lower_mark_eV": -4.4, "upper_mark_eV": -1.6}}, "states_at_the_fermi_level_per_eV_per_atom": 0.42, "mean_states_per_eV_per_atom_in_ranges_from_the_fermi_level": {"−1.5 to 0 eV": 0.59, "−0.3 to 0 eV": 0.5, "0 to 0.3 eV": 0.43, "0 to 1.5 eV": 0.79}, "shares_at_the_fermi_level_percent": {"Zr 4d": 45, "Rh 4d": 23, "Hf 5d": 7, "the rest": 25}, "states_at_the_fermi_level_per_eV_per_atom_of_its_element": {"Hf 5d": 0.36, "Zr 4d": 0.46, "Rh 4d": 0.2}}, "ground_state": {"method": "r²SCAN", "program": "our DFT code", "energy_above_hull_meV_per_atom": 0, "magnetic_order": "none"}, "notes_on_the_results": {"notes": ["Within 1.5 eV of the Fermi level the density of states, per eV and atom and averaged over about 0.1 eV, is highest (1.32) at the upper end of that range. Within 1.5 eV of the Fermi level it is lowest (0.42) at +0.10 eV."]}, "run_times": {"this_property": ["Our DFT code, r²SCAN single point with density of states (12 atoms, 486 k-points, 2,560-point k-mesh for the density of states): 66 s on 16 vCPUs (AMD EPYC)."]}}